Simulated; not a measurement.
{"series": "Wet etching by two HF, with 3 further water molecules: Si–OSiH₃, with OH or OSiH₃ on the centre", "what_changes": "the number of OSiH₃ groups on the centre", "about": "These values are gathered from the members' own records, and the series may have further members that aren't given here. A pair of members is compared in the methods that have both. The methods disagree on it if two put it in opposite orders, each by more than any stated margin, and it's otherwise too close to tell if one is within that margin. Signs are counted likewise. A percentage is null where the mean size is within the margin. Agreement between methods doesn't show that they're right.", "quantities": [{"quantity": "the free-energy barrier at 25 °C, in kJ/mol, as the largest rise from the separate reactants, their complex or an intermediate", "methods_and_checks": ["Each cluster is a free molecule, whose name gives the bond that breaks after a dash, or as atoms 1 and 2 of its SMILES, and one step's rate isn't a film's etch rate. The functionals' values are def2-TZVPD single points by PySCF 2.15.1, in SMD water unless another continuum is named, on B3LYP-D4's structures, which a learned potential proposed, and with B3LYP-D4's vibrations. Any CCSD(T) is Psi4 1.11's DLPNO, with MP2's correction to the basis limit and ωB97M-V's solvation. The separate reactants are the cluster alone, and the etchant with its waters, each at 1 mol/L but for water, which is pure. Every method's barrier is along the path whose top is the lowest found by ωB97M-V, though it may start from a minimum beside that path, and every method's highest free energy is on that same path, which needn't be the lowest by the other methods. These calculations missed their check against measurements. ωB97M-V's barriers are 13 kJ/mol (17%) off on average for molecules in water, and order 49 of 53 clearly different pairs rightly, but its differences are about as far off as the measured ones are large. Against films' etch rates it's 27 kJ/mol (30%) off for Si, Ge and their compounds, and 44 (54%) too low for metals' oxides. It orders only 24 of 35 clear pairs of films rightly, and wrongly makes nitride faster than silica in dilute HF, and Ge slower than Si in H₂O₂.", "The etchant's parts start together, and the cost of bringing them together from a dilute bath is left out."], "members": [{"member": "Si(OH)₃–OSiH₃", "note": "Associative. Its zero leaves out the coming together of HF and HF from a dilute bath, whose free energy is +4 kJ/mol by ωB97M-V at 1 mol/L, from three waters round each.", "ωB97M-V": 57.1, "PBE0-D3(BJ)": 60.8, "r²SCAN-D4": 51.8, "LC-ωPBE-D3(BJ)": 62.2, "CCSD(T)": 66.6, "ωB97M-V in C-PCM": 66.3}, {"member": "Si(OSiH₃)(OH)₂–OSiH₃", "note": "Associative. Its zero leaves out the coming together of HF and HF from a dilute bath, whose free energy is +4 kJ/mol by ωB97M-V at 1 mol/L, from three waters round each.", "ωB97M-V": 60.6, "PBE0-D3(BJ)": 65.6, "r²SCAN-D4": 55.5, "LC-ωPBE-D3(BJ)": 66.6, "ωB97M-V in C-PCM": 70.2}, {"member": "Si(OSiH₃)₂(OH)–OSiH₃", "note": "Associative. Its zero leaves out the coming together of HF and HF from a dilute bath, whose free energy is +4 kJ/mol by ωB97M-V at 1 mol/L, from three waters round each.", "ωB97M-V": 63.4, "PBE0-D3(BJ)": 69.5, "r²SCAN-D4": 58.0, "LC-ωPBE-D3(BJ)": 69.4, "ωB97M-V in C-PCM": 72.2}, {"member": "Si(OSiH₃)₃–OSiH₃", "note": "Associative. Its zero leaves out the coming together of HF and HF from a dilute bath, whose free energy is +4 kJ/mol by ωB97M-V at 1 mol/L, from three waters round each.", "ωB97M-V": 66.1, "PBE0-D3(BJ)": 75.5, "r²SCAN-D4": 62.0, "LC-ωPBE-D3(BJ)": 71.2, "ωB97M-V in C-PCM": 77.7}], "agreement": {"margin": 4.0, "all methods": {"on_each_member's_sign": {"agree": 4, "disagree": 0}, "on_each_pair's_order": {"agree": 3, "disagree": 0, "too_close_to_tell": 3}}, "PBE0-D3(BJ) against ωB97M-V": {"on_each_member's_sign": {"agree": 4, "disagree": 0}, "on_each_pair's_order": {"agree": 3, "disagree": 0, "too_close_to_tell": 3}, "mean_difference": 6.05, "mean_absolute_difference_as_percent_of_the_mean_size": 9.8, "mean_absolute_difference_in_changes_between_members_as_percent_of_their_mean_size": 61.1}, "r²SCAN-D4 against ωB97M-V": {"on_each_member's_sign": {"agree": 4, "disagree": 0}, "on_each_pair's_order": {"agree": 3, "disagree": 0, "too_close_to_tell": 3}, "mean_difference": -4.97, "mean_absolute_difference_as_percent_of_the_mean_size": 8.1, "mean_absolute_difference_in_changes_between_members_as_percent_of_their_mean_size": 13.8}, "LC-ωPBE-D3(BJ) against ωB97M-V": {"on_each_member's_sign": {"agree": 4, "disagree": 0}, "on_each_pair's_order": {"agree": 3, "disagree": 0, "too_close_to_tell": 3}, "mean_difference": 5.55, "mean_absolute_difference_as_percent_of_the_mean_size": 9.0, "mean_absolute_difference_in_changes_between_members_as_percent_of_their_mean_size": 12.1}, "ωB97M-V in C-PCM against ωB97M-V": {"on_each_member's_sign": {"agree": 4, "disagree": 0}, "on_each_pair's_order": {"agree": 3, "disagree": 0, "too_close_to_tell": 3}, "mean_difference": 9.8, "mean_absolute_difference_as_percent_of_the_mean_size": 15.9, "mean_absolute_difference_in_changes_between_members_as_percent_of_their_mean_size": 29.5}}}, {"quantity": "the path's highest free energy above the separate reactants at 25 °C, in kJ/mol", "methods_and_checks": ["Each cluster is a free molecule, whose name gives the bond that breaks after a dash, or as atoms 1 and 2 of its SMILES, and one step's rate isn't a film's etch rate. The functionals' values are def2-TZVPD single points by PySCF 2.15.1, in SMD water unless another continuum is named, on B3LYP-D4's structures, which a learned potential proposed, and with B3LYP-D4's vibrations. Any CCSD(T) is Psi4 1.11's DLPNO, with MP2's correction to the basis limit and ωB97M-V's solvation. The separate reactants are the cluster alone, and the etchant with its waters, each at 1 mol/L but for water, which is pure. Every method's barrier is along the path whose top is the lowest found by ωB97M-V, though it may start from a minimum beside that path, and every method's highest free energy is on that same path, which needn't be the lowest by the other methods. These calculations missed their check against measurements. ωB97M-V's barriers are 13 kJ/mol (17%) off on average for molecules in water, and order 49 of 53 clearly different pairs rightly, but its differences are about as far off as the measured ones are large. Against films' etch rates it's 27 kJ/mol (30%) off for Si, Ge and their compounds, and 44 (54%) too low for metals' oxides. It orders only 24 of 35 clear pairs of films rightly, and wrongly makes nitride faster than silica in dilute HF, and Ge slower than Si in H₂O₂.", "The etchant's parts start together, and the cost of bringing them together from a dilute bath is left out."], "members": [{"member": "Si(OH)₃–OSiH₃", "ωB97M-V": 57.1, "PBE0-D3(BJ)": 60.8, "r²SCAN-D4": 51.8, "LC-ωPBE-D3(BJ)": 62.2, "CCSD(T)": 66.6, "ωB97M-V in C-PCM": 66.3}, {"member": "Si(OSiH₃)(OH)₂–OSiH₃", "ωB97M-V": 60.6, "PBE0-D3(BJ)": 65.6, "r²SCAN-D4": 55.5, "LC-ωPBE-D3(BJ)": 66.6, "ωB97M-V in C-PCM": 70.2}, {"member": "Si(OSiH₃)₂(OH)–OSiH₃", "ωB97M-V": 63.4, "PBE0-D3(BJ)": 69.5, "r²SCAN-D4": 58.0, "LC-ωPBE-D3(BJ)": 69.4, "ωB97M-V in C-PCM": 72.2}, {"member": "Si(OSiH₃)₃–OSiH₃", "ωB97M-V": 66.1, "PBE0-D3(BJ)": 75.5, "r²SCAN-D4": 62.0, "LC-ωPBE-D3(BJ)": 71.2, "ωB97M-V in C-PCM": 77.7}], "agreement": {"margin": 4.0, "all methods": {"on_each_member's_sign": {"agree": 4, "disagree": 0}, "on_each_pair's_order": {"agree": 3, "disagree": 0, "too_close_to_tell": 3}}, "PBE0-D3(BJ) against ωB97M-V": {"on_each_member's_sign": {"agree": 4, "disagree": 0}, "on_each_pair's_order": {"agree": 3, "disagree": 0, "too_close_to_tell": 3}, "mean_difference": 6.05, "mean_absolute_difference_as_percent_of_the_mean_size": 9.8, "mean_absolute_difference_in_changes_between_members_as_percent_of_their_mean_size": 61.1}, "r²SCAN-D4 against ωB97M-V": {"on_each_member's_sign": {"agree": 4, "disagree": 0}, "on_each_pair's_order": {"agree": 3, "disagree": 0, "too_close_to_tell": 3}, "mean_difference": -4.97, "mean_absolute_difference_as_percent_of_the_mean_size": 8.1, "mean_absolute_difference_in_changes_between_members_as_percent_of_their_mean_size": 13.8}, "LC-ωPBE-D3(BJ) against ωB97M-V": {"on_each_member's_sign": {"agree": 4, "disagree": 0}, "on_each_pair's_order": {"agree": 3, "disagree": 0, "too_close_to_tell": 3}, "mean_difference": 5.55, "mean_absolute_difference_as_percent_of_the_mean_size": 9.0, "mean_absolute_difference_in_changes_between_members_as_percent_of_their_mean_size": 12.1}, "ωB97M-V in C-PCM against ωB97M-V": {"on_each_member's_sign": {"agree": 4, "disagree": 0}, "on_each_pair's_order": {"agree": 3, "disagree": 0, "too_close_to_tell": 3}, "mean_difference": 9.8, "mean_absolute_difference_as_percent_of_the_mean_size": 15.9, "mean_absolute_difference_in_changes_between_members_as_percent_of_their_mean_size": 29.5}}}]}